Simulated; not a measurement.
{"series": "Conductors' bare films of about 0.7 nm in thickness", "what_changes": "the conductor and its orientation, and with them the thickness, which is within 15% of that", "about": "These values are gathered from the members' own records, and the series may have further members that aren't given here. A pair of members is compared in the methods that have both. The methods disagree on it if two put it in opposite orders, each by more than any stated margin, and it's otherwise too close to tell if one is within that margin. Signs are counted likewise. A percentage is null where the mean size is within the margin. Agreement between methods doesn't show that they're right.", "quantities": [{"quantity": "the ballistic conductance per area, in 1/(fΩ m²)", "methods_and_checks": [{"for": ["the 0.62 nm (111) film of Cu (fcc), along [10-1]", "the 0.72 nm (100) film of Cu (fcc), along [011]", "the 0.76 nm (110) film of Cu (fcc), along [1-10]", "the 0.61 nm (001) film of TiAl (L10) with both faces ending in Al, along [1-10]", "the 0.61 nm (100) film of Al3Sc (L12) with both faces ending in Al, along [010]", "the 0.61 nm (11-20) film of Cu2Al3 (D513), along [0001]", "the 0.61 nm (110) film of NiAl (CsCl type), along [001]", "the 0.61 nm (111) film of CoSi2 (fluorite) with both faces ending in Si that, as cut, lies 0.77 Å above the next layer, of Co, along [10-1]", "the 0.61 nm (111) film of TiN (rock salt) with both faces ending in Ti, along [10-1]", "the 0.62 nm (010) film of TiSi2 (C54) with both faces ending in Si that, as cut, lies 0.72 Å above the next layer, of Ti, along [100]", "the 0.62 nm (110) film of Al2Sc (C15) with both faces ending in Al, along [1-10]", "the 0.62 nm (110) film of CoSi (B20) with both faces ending in Si that, as cut, lies 0.58 Å above the next layer, of Co and Si, along [001]", "the 0.62 nm (111) film of NiSi2 (fluorite) with both faces ending in Si that, as cut, lies 0.78 Å above the next layer, of Ni, along [10-1]", "the 0.63 nm (0001) film of VSi2 (C40), along [11-20]", "the 0.63 nm (100) film of Cu3Al (space group Pmmn), along [001]", "the 0.64 nm (001) film of Al3Ti (D022) with both faces ending in Al, along [010]", "the 0.64 nm (001) film of TiSi2 (C54), along [1-10]", "the 0.64 nm (010) film of Cu3Al (space group Pmmn) with both faces ending in Al and Cu, along [100]", "the 0.64 nm (100) film of TiN (rock salt), along [011]", "the 0.65 nm (100) film of TiSi (FeB type) with both faces ending in Ti that, as cut, lies 0.86 Å above the next layer, of Si, along [010]", "the 0.65 nm (111) film of Al2Sc (C15) with both faces ending in Al that, as cut, lies 1.64 Å above the next layer, of Sc, along [10-1]", "the 0.65 nm (111) film of HfN (rock salt) with both faces ending in Hf, along [10-1]", "the 0.66 nm (100) film of CoSi (B20) with both faces ending in Co and Si that, as cut, lies 0.87 Å above the next layer, of Co and Si, along [010]", "the 0.66 nm (100) film of CoSi (B20) with both faces ending in Co and Si that, as cut, lies 1.32 Å above the next layer, of Co and Si, along [010]", "the 0.66 nm (100) film of Nb (bcc), along [001]", "the 0.66 nm (111) film of ZrN (rock salt) with both faces ending in Zr, along [10-1]", "the 0.67 nm (010) film of NiSi (MnP type), along [100]", "the 0.67 nm (10-11) film of Ti (hcp) with both faces ending in Ti that, as cut, lies 0.37 Å above the next layer, along [1-210]", "the 0.68 nm (111) film of ScAl (CsCl type) with both faces ending in Al, along [10-1]", "the 0.68 nm (112) film of NbAs (TaAs type) whose faces are the two unlike sides of one cut, with the upper ending in Nb, along [1-10]", "the 0.69 nm (100) film of Al2Sc (C15) with both faces ending in Al, along [011]", "the 0.69 nm (111) film of Al (fcc), along [10-1]", "the 0.69 nm (111) film of TiAl (L10), along [1-10]", "the 0.69 nm (112) film of Al3Ti (D022), along [11-1]", "the 0.70 nm (0001) film of Ti (hcp), along [11-20]", "the 0.70 nm (001) film of Ni2Si (δ phase) with both faces ending in Ni that, as cut, lies 0.64 Å above the next layer, of Si, along [010]", "the 0.70 nm (110) film of TiAl (L10) with both faces ending in Al, along [1-10]", "the 0.71 nm (001) film of TiSi2 (C49), along [100]", "the 0.71 nm (100) film of CoSi2 (fluorite) with both faces ending in Si, along [011]", "the 0.71 nm (110) film of Al (fcc), along [1-10]", "the 0.71 nm (110) film of CuAl2 (θ phase) with both faces ending in Al that, as cut, lies 0.77 Å above the next layer, of Cu, along [001]", "the 0.71 nm (111) film of Al3Sc (L12), along [10-1]", "the 0.72 nm (100) film of NiAl (CsCl type) with both faces ending in Al, along [010]", "the 0.72 nm (100) film of NiSi2 (fluorite) with both faces ending in Si, along [011]", "the 0.72 nm (110) film of Al3Sc (L12) with both faces ending in Al, along [001]", "the 0.72 nm (110) film of ScAl (CsCl type), along [001]", "the 0.73 nm (010) film of TiSi (FeB type), along [001]", "the 0.73 nm (100) film of RuSi (CsCl type) with both faces ending in Si, along [010]", "the 0.73 nm (11-20) film of TaN (WC type), along [0001]", "the 0.74 nm (010) film of Ni2Si (δ phase), along [100]", "the 0.74 nm (10-10) film of VSi2 (C40) with both faces ending in Si that, as cut, lies 0.64 Å above the next layer, of Si, along [1-210]", "the 0.74 nm (10-11) film of VSi2 (C40) with both faces ending in Si that, as cut, lies 0.60 Å above the next layer, of Si, along [1-210]", "the 0.74 nm (100) film of Ni2Si (δ phase) with both faces ending in Ni that, as cut, lies 0.63 Å above the next layer, of Ni, along [010]", "the 0.74 nm (111) film of NiAl (CsCl type) with both faces ending in Al, along [10-1]", "the 0.75 nm (001) film of TiSi (FeB type) with both faces ending in Si and Ti that, as cut, lies 1.13 Å above the next layer, of Si and Ti, along [010]", "the 0.75 nm (101) film of CuAl2 (θ phase) with both faces ending in Al that, as cut, lies 0.34 Å above the next layer, of Cu, along [1-1-1]", "the 0.75 nm (110) film of CoSi2 (fluorite), along [1-10]", "the 0.75 nm (110) film of TiN (rock salt), along [1-10]", "the 0.76 nm (10-10) film of Ni2Al3 (D513) with both faces ending in Al, along [1-210]", "the 0.76 nm (10-10) film of Ti (hcp) with both faces ending in Ti that, as cut, lies 0.85 Å above the next layer, along [1-210]", "the 0.76 nm (110) film of NiSi2 (fluorite), along [1-10]", "the 0.76 nm (111) film of CoSi (B20) whose faces are the two unlike sides of one cut, with the upper ending in Co that, as cut, lies 0.71 Å above the next layer, of Si, along [10-1]", "the 0.77 nm (100) film of NiSi (MnP type) with both faces ending in Si that, as cut, lies 0.87 Å above the next layer, of Ni, along [010]", "the 0.78 nm (10-10) film of Cu2Al3 (D513) with both faces ending in Al, along [1-210]", "the 0.78 nm (110) film of TaN (rock salt), along [1-10]", "the 0.79 nm (101) film of Al3Ti (D022) with both faces ending in Al that, as cut, lies 0.87 Å above the next layer, of Al, along [010]", "the 0.80 nm (100) film of Al (fcc), along [011]", "the 0.80 nm (100) film of CuAl2 (θ phase) with both faces ending in Al that, as cut, lies 1.09 Å above the next layer, of Al, along [001]", "the 0.80 nm (11-20) film of Ni2Al3 (D513), along [0001]", "the 0.80 nm (110) film of TiSi2 (C49) with both faces ending in Si that, as cut, lies 0.40 Å above the next layer, of Si, along [001]"], "about": "Plane-wave DFT in VASP, for perfect, free-standing cuts through the crystal, relaxed in r²SCAN in their shortest repeat, and scaled to each other method's lattice. Sizes are nominal. The ballistic conductance counts the open channels at 300 K, and isn't a resistivity. It hasn't been checked against measurements."}, {"for": ["the 0.60 nm (001) film of PtSi (MnP type) with both faces ending in Si that, as cut, lies 0.66 Å above the next layer, of Pt, along [010]", "the 0.61 nm (001) film of PdSi (MnP type) with both faces ending in Si that, as cut, lies 0.73 Å above the next layer, of Pd, along [010]", "the 0.61 nm (110) film of Mo3Al (A15) with both faces ending in Mo that, as cut, lies 0.87 Å above the next layer, of Al, along [001]", "the 0.61 nm (112) film of Pt2Si (space group I4/mmm), along [11-1]", "the 0.62 nm (001) film of Ru2Si (space group Pnma) with both faces ending in Si that, as cut, lies 0.24 Å above the next layer, of Ru, along [010]", "the 0.62 nm (100) film of Ag (fcc), along [011]", "the 0.62 nm (100) film of Au (fcc), along [011]", "the 0.62 nm (110) film of OsSi (CsCl type), along [001]", "the 0.62 nm (110) film of RuSi (CsCl type), along [001]", "the 0.63 nm (001) film of IrSi (MnP type) with both faces ending in Si that, as cut, lies 0.89 Å above the next layer, of Ir, along [010]", "the 0.63 nm (01-12) film of Pt2Al3 (space group P-3m1), along [2-1-10]", "the 0.63 nm (10-11) film of Re (hcp) with both faces ending in Re that, as cut, lies 0.35 Å above the next layer, along [1-210]", "the 0.63 nm (100) film of Mo (bcc), along [001]", "the 0.63 nm (100) film of W (bcc), along [001]", "the 0.63 nm (11-20) film of Pd2Al3 (D513), along [0001]", "the 0.63 nm (110) film of PtAl2 (fluorite), along [1-10]", "the 0.63 nm (110) film of RhAl (CsCl type), along [001]", "the 0.63 nm (110) film of RuAl (CsCl type), along [001]", "the 0.63 nm (110) film of TaC (rock salt), along [1-10]", "the 0.64 nm (0001) film of Ru (hcp), along [11-20]", "the 0.64 nm (001) film of RhSi (MnP type) with both faces ending in Si that, as cut, lies 0.93 Å above the next layer, of Rh, along [010]", "the 0.64 nm (100) film of Mo2N (fcc metal with ordered N in half of its octahedral holes), along [010]", "the 0.64 nm (100) film of W2N (fcc metal with ordered N in half of its octahedral holes), along [010]", "the 0.64 nm (11-20) film of Al3Ir (space group P6_3/mmc), along [1-100]", "the 0.64 nm (110) film of AuAl2 (fluorite), along [1-10]", "the 0.64 nm (110) film of HfN (rock salt), along [1-10]", "the 0.64 nm (110) film of IrAl (CsCl type), along [001]", "the 0.64 nm (110) film of Nb3Al (A15) with both faces ending in Nb that, as cut, lies 0.92 Å above the next layer, of Al, along [001]", "the 0.64 nm (110) film of OsAl (CsCl type), along [001]", "the 0.64 nm (111) film of Nb3Al (A15) with both faces ending in Al, along [10-1]", "the 0.64 nm (111) film of TaC (rock salt) with both faces ending in Ta, along [10-1]", "the 0.64 nm (111) film of TaN (rock salt) with both faces ending in Ta, along [10-1]", "the 0.65 nm (0001) film of Os (hcp), along [11-20]", "the 0.65 nm (11-20) film of MoP (WC type), along [0001]", "the 0.65 nm (11-20) film of Pd2Si (Fe2P type) whose faces are the two unlike sides of one cut, with the upper ending in Pd that, as cut, lies 0.44 Å above the next layer, of Pd, along [0001]", "the 0.65 nm (110) film of Ru2Al3 (Os2Al3 type), along [1-10]", "the 0.65 nm (110) film of ZrN (rock salt), along [1-10]", "the 0.65 nm (112) film of TaP (TaAs type) whose faces are the two unlike sides of one cut, with the upper ending in Ta, along [1-10]", "the 0.66 nm (0001) film of NbSi2 (C40), along [11-20]", "the 0.66 nm (0001) film of TaSi2 (C40), along [11-20]", "the 0.66 nm (001) film of Al3Hf (D022) with both faces ending in Al, along [010]", "the 0.66 nm (100) film of Ta (bcc), along [001]", "the 0.66 nm (100) film of TaN (rock salt), along [011]", "the 0.66 nm (100) film of TaP (TaAs type), along [010]", "the 0.66 nm (101) film of Pt2Si (space group I4/mmm) with both faces ending in Pt that, as cut, lies 0.82 Å above the next layer, of Si, along [010]", "the 0.66 nm (101) film of Ru2Al3 (Os2Al3 type) with both faces ending in Al that, as cut, lies 0.58 Å above the next layer, of Al, along [010]", "the 0.66 nm (110) film of Os2Al3 (Os2Al3 type), along [1-10]", "the 0.66 nm (111) film of Rh (fcc), along [10-1]", "the 0.66 nm (112) film of NbP (TaAs type) whose faces are the two unlike sides of one cut, with the upper ending in Nb, along [1-10]", "the 0.67 nm (0001) film of Re (hcp), along [11-20]", "the 0.67 nm (100) film of Mo3Si (A15) with both faces ending in Mo and Si, along [010]", "the 0.67 nm (100) film of NbP (TaAs type), along [010]", "the 0.67 nm (100) film of TaC (rock salt), along [011]", "the 0.67 nm (101) film of Os2Al3 (Os2Al3 type) with both faces ending in Al that, as cut, lies 0.59 Å above the next layer, of Al, along [010]", "the 0.67 nm (110) film of Mo (bcc), along [1-1-1]", "the 0.67 nm (110) film of Rh (fcc), along [1-10]", "the 0.67 nm (110) film of W (bcc), along [1-1-1]", "the 0.67 nm (111) film of Ir (fcc), along [10-1]", "the 0.67 nm (111) film of Nb (bcc), along [10-1]", "the 0.67 nm (111) film of Ta (bcc), along [10-1]", "the 0.67 nm (112) film of TaAs (TaAs type) whose faces are the two unlike sides of one cut, with the upper ending in Ta, along [1-10]", "the 0.68 nm (100) film of HfN (rock salt), along [011]", "the 0.68 nm (100) film of Mo3Al (A15) with both faces ending in Al and Mo, along [010]", "the 0.68 nm (11-20) film of Ru (hcp), along [0001]", "the 0.68 nm (110) film of Ir (fcc), along [1-10]", "the 0.68 nm (110) film of MoSi2 (C11b), along [1-1-1]", "the 0.68 nm (110) film of WSi2 (C11b), along [1-1-1]", "the 0.69 nm (010) film of PdSi (MnP type), along [100]", "the 0.69 nm (100) film of NbAs (TaAs type), along [010]", "the 0.69 nm (100) film of TaAs (TaAs type), along [010]", "the 0.69 nm (100) film of ZrN (rock salt), along [011]", "the 0.69 nm (11-20) film of Os (hcp), along [0001]", "the 0.69 nm (110) film of PtAl (B20) with both faces ending in Al that, as cut, lies 0.65 Å above the next layer, of Al and Pt, along [001]", "the 0.69 nm (111) film of AuAl2 (fluorite) with both faces ending in Al that, as cut, lies 0.87 Å above the next layer, of Au, along [10-1]", "the 0.70 nm (001) film of Pt2Si (space group I4/mmm) with both faces ending in Si, along [010]", "the 0.70 nm (01-11) film of Ta2N (anti-CdI2 type) with both faces ending in Ta that, as cut, lies 0.18 Å above the next layer, of N, along [2-1-10]", "the 0.70 nm (10-10) film of Ru (hcp) with both faces ending in Ru that, as cut, lies 0.78 Å above the next layer, along [1-210]", "the 0.70 nm (100) film of Ru2Si (space group Pnma) with both faces ending in Ru that, as cut, lies 0.18 Å above the next layer, of Si, along [010]", "the 0.70 nm (110) film of Nb (bcc), along [1-1-1]", "the 0.70 nm (110) film of Ta (bcc), along [1-1-1]", "the 0.70 nm (112) film of Al3Hf (D022), along [11-1]", "the 0.71 nm (0001) film of WC (WC type) with both faces ending in W, along [11-20]", "the 0.71 nm (001) film of Os2Al3 (Os2Al3 type) with both faces ending in Al that, as cut, lies 1.26 Å above the next layer, of Os, along [010]", "the 0.71 nm (001) film of Ru2Al3 (Os2Al3 type) with both faces ending in Al that, as cut, lies 1.26 Å above the next layer, of Ru, along [010]", "the 0.71 nm (10-10) film of Os (hcp) with both faces ending in Os that, as cut, lies 0.79 Å above the next layer, along [1-210]", "the 0.71 nm (10-10) film of Ta2N (anti-CdI2 type) with both faces ending in Ta that, as cut, lies 0.89 Å above the next layer, of Ta, along [1-210]", "the 0.71 nm (110) film of Al3Zr (D023) with both faces ending in Al, along [1-10]", "the 0.71 nm (111) film of Ag (fcc), along [10-1]", "the 0.71 nm (111) film of Au (fcc), along [10-1]", "the 0.72 nm (0001) film of TaN (WC type) with both faces ending in Ta, along [11-20]", "the 0.72 nm (010) film of PtSi (MnP type), along [100]", "the 0.72 nm (10-10) film of Re (hcp) with both faces ending in Re that, as cut, lies 0.80 Å above the next layer, along [1-210]", "the 0.72 nm (100) film of Nb3Al (A15) with both faces ending in Al and Nb, along [010]", "the 0.72 nm (100) film of Ta2Si (CuAl2 type) with both faces ending in Si, along [001]", "the 0.73 nm (001) film of HfSi2 (C49), along [100]", "the 0.73 nm (001) film of ZrSi2 (C49), along [100]", "the 0.73 nm (100) film of OsSi (CsCl type) with both faces ending in Si, along [010]", "the 0.73 nm (100) film of PtAl (B20) with both faces ending in Al and Pt that, as cut, lies 0.92 Å above the next layer, of Al and Pt, along [010]", "the 0.73 nm (11-20) film of WC (WC type), along [0001]", "the 0.73 nm (110) film of Ag (fcc), along [1-10]", "the 0.73 nm (110) film of Au (fcc), along [1-10]", "the 0.73 nm (110) film of Ta2Si (CuAl2 type) with both faces ending in Ta that, as cut, lies 0.75 Å above the next layer, of Si, along [1-1-1]", "the 0.73 nm (111) film of Mo (bcc), along [10-1]", "the 0.73 nm (111) film of W (bcc), along [10-1]", "the 0.74 nm (100) film of RhAl (CsCl type) with both faces ending in Al, along [010]", "the 0.74 nm (111) film of Mo3Si (A15) with both faces ending in Si, along [10-1]", "the 0.75 nm (100) film of IrAl (CsCl type) with both faces ending in Al, along [010]", "the 0.75 nm (100) film of OsAl (CsCl type) with both faces ending in Al, along [010]", "the 0.75 nm (100) film of RuAl (CsCl type) with both faces ending in Al, along [010]", "the 0.75 nm (101) film of Mo2N (fcc metal with ordered N in half of its octahedral holes) with both faces ending in Mo that, as cut, lies 0.94 Å above the next layer, of Mo and N, along [010]", "the 0.75 nm (101) film of W2N (fcc metal with ordered N in half of its octahedral holes) with both faces ending in W that, as cut, lies 0.94 Å above the next layer, of N and W, along [010]", "the 0.75 nm (111) film of Mo3Al (A15) with both faces ending in Al, along [10-1]", "the 0.76 nm (10-10) film of TaN (WC type) whose faces are the two unlike sides of one cut, with the upper ending in Ta, along [0001]", "the 0.76 nm (10-10) film of WC (WC type) whose faces are the two unlike sides of one cut, with the upper ending in C, along [0001]", "the 0.76 nm (100) film of Rh (fcc), along [011]", "the 0.76 nm (111) film of OsSi (CsCl type) with both faces ending in Si, along [10-1]", "the 0.76 nm (111) film of RuSi (CsCl type) with both faces ending in Si, along [10-1]", "the 0.77 nm (0001) film of Al3Ir (space group P6_3/mmc) with both faces ending in Al that, as cut, lies 1.32 Å above the next layer, of Al and Ir, along [11-20]", "the 0.77 nm (010) film of RhSi (MnP type), along [100]", "the 0.77 nm (100) film of Ir (fcc), along [011]", "the 0.77 nm (111) film of RhAl (CsCl type) with both faces ending in Al, along [10-1]", "the 0.78 nm (001) film of MoSi2 (C11b) with both faces ending in Si that, as cut, lies 1.29 Å above the next layer, of Mo, along [010]", "the 0.78 nm (001) film of WSi2 (C11b) with both faces ending in Si that, as cut, lies 1.29 Å above the next layer, of W, along [010]", "the 0.78 nm (10-10) film of TaSi2 (C40) with both faces ending in Si that, as cut, lies 0.66 Å above the next layer, of Si, along [1-210]", "the 0.78 nm (10-11) film of NbSi2 (C40) with both faces ending in Si that, as cut, lies 0.67 Å above the next layer, of Si, along [1-210]", "the 0.78 nm (10-11) film of TaSi2 (C40) with both faces ending in Si that, as cut, lies 0.67 Å above the next layer, of Si, along [1-210]", "the 0.78 nm (101) film of Ta2Si (CuAl2 type) with both faces ending in Ta that, as cut, lies 0.34 Å above the next layer, of Si, along [1-1-1]", "the 0.78 nm (110) film of Mo3Si (A15) with both faces ending in Si, along [001]", "the 0.78 nm (111) film of IrAl (CsCl type) with both faces ending in Al, along [10-1]", "the 0.78 nm (111) film of OsAl (CsCl type) with both faces ending in Al, along [10-1]", "the 0.78 nm (111) film of RuAl (CsCl type) with both faces ending in Al, along [10-1]", "the 0.79 nm (001) film of Mo2N (fcc metal with ordered N in half of its octahedral holes), along [010]", "the 0.79 nm (001) film of W2N (fcc metal with ordered N in half of its octahedral holes) with both faces ending in W that, as cut, lies 0.14 Å above the next layer, of N, along [010]", "the 0.79 nm (10-10) film of NbSi2 (C40) with both faces ending in Si that, as cut, lies 0.66 Å above the next layer, of Si, along [1-210]", "the 0.79 nm (100) film of PtAl2 (fluorite) with both faces ending in Al, along [011]", "the 0.80 nm (0001) film of MoP (WC type) with both faces ending in Mo, along [11-20]", "the 0.80 nm (0001) film of MoP (WC type) with both faces ending in P, along [11-20]", "the 0.80 nm (010) film of Ru2Si (space group Pnma), along [100]", "the 0.80 nm (10-10) film of Pd2Al3 (D513) with both faces ending in Al, along [1-210]", "the 0.80 nm (10-10) film of Pt2Al3 (space group P-3m1) with both faces ending in Al, along [1-210]", "the 0.80 nm (100) film of AuAl2 (fluorite) with both faces ending in Al, along [011]"], "about": "Plane-wave DFT in VASP, for perfect, free-standing cuts through the crystal, relaxed in r²SCAN in their shortest repeat, and scaled to each other method's lattice. PBEsol+SOC has spin–orbit coupling. Sizes are nominal. The ballistic conductance counts the open channels at 300 K, and isn't a resistivity. It hasn't been checked against measurements."}, {"for": ["the 0.64 nm (10-10) film of Co (hcp) with both faces ending in Co that, as cut, lies 0.71 Å above the next layer, along [1-210]", "the 0.69 nm (100) film of Co (fcc), along [011]", "the 0.69 nm (100) film of Ni (fcc), along [011]", "the 0.71 nm (100) film of CoAl (CsCl type) with both faces ending in Al, along [010]", "the 0.73 nm (110) film of Co (fcc), along [1-10]", "the 0.73 nm (110) film of Ni (fcc), along [1-10]", "the 0.73 nm (111) film of CoAl (CsCl type) with both faces ending in Al, along [10-1]", "the 0.74 nm (11-20) film of Co (hcp), along [0001]", "the 0.79 nm (0001) film of Co (hcp), along [11-20]", "the 0.80 nm (110) film of CoAl (CsCl type), along [001]", "the 0.80 nm (111) film of Co (fcc), along [10-1]", "the 0.80 nm (111) film of Ni (fcc), along [10-1]"], "about": "Plane-wave DFT in VASP, for perfect, free-standing cuts through the crystal, relaxed in PBEsol in their shortest repeat, and scaled to each other method's lattice. Sizes are nominal. The ballistic conductance counts the open channels at 300 K, and isn't a resistivity. It hasn't been checked against measurements."}, {"for": ["the 0.68 nm (111) film of Pt (fcc), along [10-1]", "the 0.69 nm (110) film of Pt (fcc), along [1-10]", "the 0.78 nm (100) film of Pt (fcc), along [011]"], "about": "Plane-wave DFT in VASP, for perfect, free-standing cuts through the crystal, relaxed in PBEsol in their shortest repeat, and scaled to each other method's lattice. PBEsol+SOC has spin–orbit coupling. Sizes are nominal. The ballistic conductance counts the open channels at 300 K, and isn't a resistivity. It hasn't been checked against measurements."}], "members": [{"member": "the 0.62 nm (111) film of Cu (fcc), along [10-1]", "r²SCAN": 1.31, "PBEsol": 1.32, "RPBE": 1.22}, {"member": "the 0.72 nm (100) film of Cu (fcc), along [011]", "r²SCAN": 1.23, "PBEsol": 1.23, "RPBE": 1.13}, {"member": "the 0.76 nm (110) film of Cu (fcc), along [1-10]", "r²SCAN": 1.33, "PBEsol": 1.35, "RPBE": 1.24}, {"member": "the 0.60 nm (001) film of PtSi (MnP type) with both faces ending in Si that, as cut, lies 0.66 Å above the next layer, of Pt, along [010]", "r²SCAN": 0.907, "PBEsol": 0.913, "RPBE": 0.882, "PBEsol+SOC": 0.912}, {"member": "the 0.61 nm (001) film of PdSi (MnP type) with both faces ending in Si that, as cut, lies 0.73 Å above the next layer, of Pd, along [010]", "r²SCAN": 0.715, "PBEsol": 0.731, "RPBE": 0.791, "PBEsol+SOC": 0.726}, {"member": "the 0.61 nm (001) film of TiAl (L10) with both faces ending in Al, along [1-10]", "note": "Its planes and directions are indexed in the four-atom, face-centred cell.", "r²SCAN": 0.326, "PBEsol": 0.534, "RPBE": 0.381}, {"member": "the 0.61 nm (100) film of Al3Sc (L12) with both faces ending in Al, along [010]", "r²SCAN": 0.666, "PBEsol": 0.679, "RPBE": 0.691}, {"member": "the 0.61 nm (11-20) film of Cu2Al3 (D513), along [0001]", "r²SCAN": 0.555, "PBEsol": 0.559, "RPBE": 0.524}, {"member": "the 0.61 nm (110) film of Mo3Al (A15) with both faces ending in Mo that, as cut, lies 0.87 Å above the next layer, of Al, along [001]", "note": "It has moments in r²SCAN, unlike the bulk in these runs. r²SCAN tends to overestimate a metal's moments, so they may be too large or spurious. The methods differ by over half on the largest moment, which is part of their spread.", "r²SCAN": 0.674, "PBEsol": 1.1, "RPBE": 0.986, "PBEsol+SOC": 1.02}, {"member": "the 0.61 nm (110) film of NiAl (CsCl type), along [001]", "r²SCAN": 1.19, "PBEsol": 1.2, "RPBE": 1.16}, {"member": "the 0.61 nm (111) film of CoSi2 (fluorite) with both faces ending in Si that, as cut, lies 0.77 Å above the next layer, of Co, along [10-1]", "r²SCAN": 1.07, "PBEsol": 1.06, "RPBE": 1.04}, {"member": "the 0.61 nm (111) film of TiN (rock salt) with both faces ending in Ti, along [10-1]", "note": "It has moments in r²SCAN, unlike the bulk in these runs. r²SCAN tends to overestimate a metal's moments, so they may be too large or spurious.", "r²SCAN": 0.631, "PBEsol": 0.714, "RPBE": 0.658}, {"member": "the 0.61 nm (112) film of Pt2Si (space group I4/mmm), along [11-1]", "r²SCAN": 0.701, "PBEsol": 0.712, "RPBE": 0.695, "PBEsol+SOC": 0.648}, {"member": "the 0.62 nm (001) film of Ru2Si (space group Pnma) with both faces ending in Si that, as cut, lies 0.24 Å above the next layer, of Ru, along [010]", "r²SCAN": 0.601, "PBEsol": 0.635, "RPBE": 0.608, "PBEsol+SOC": 0.615}, {"member": "the 0.62 nm (010) film of TiSi2 (C54) with both faces ending in Si that, as cut, lies 0.72 Å above the next layer, of Ti, along [100]", "r²SCAN": 0.514, "PBEsol": 0.51, "RPBE": 0.501}, {"member": "the 0.62 nm (100) film of Ag (fcc), along [011]", "r²SCAN": 0.946, "PBEsol": 0.971, "RPBE": 0.886, "PBEsol+SOC": 0.971}, {"member": "the 0.62 nm (100) film of Au (fcc), along [011]", "r²SCAN": 0.961, "PBEsol": 0.994, "RPBE": 0.915, "PBEsol+SOC": 1.0}, {"member": "the 0.62 nm (110) film of Al2Sc (C15) with both faces ending in Al, along [1-10]", "note": "It has moments in r²SCAN, unlike the bulk in these runs. r²SCAN tends to overestimate a metal's moments, so they may be too large or spurious. The methods differ by over half on the largest moment, which is part of their spread.", "r²SCAN": 0.565, "PBEsol": 0.622, "RPBE": 0.609}, {"member": "the 0.62 nm (110) film of CoSi (B20) with both faces ending in Si that, as cut, lies 0.58 Å above the next layer, of Co and Si, along [001]", "note": "It has moments in r²SCAN, unlike the bulk in these runs. r²SCAN tends to overestimate a metal's moments, so they may be too large or spurious. The methods differ by over half on the largest moment, which is part of their spread.", "r²SCAN": 0.22, "PBEsol": 0.481, "RPBE": 0.356}, {"member": "the 0.62 nm (110) film of OsSi (CsCl type), along [001]", "r²SCAN": 0.967, "PBEsol": 1.03, "RPBE": 0.978, "PBEsol+SOC": 1.05}, {"member": "the 0.62 nm (110) film of RuSi (CsCl type), along [001]", "r²SCAN": 0.965, "PBEsol": 1.03, "RPBE": 0.954, "PBEsol+SOC": 1.01}, {"member": "the 0.62 nm (111) film of NiSi2 (fluorite) with both faces ending in Si that, as cut, lies 0.78 Å above the next layer, of Ni, along [10-1]", "note": "It has moments in r²SCAN, unlike the bulk in these runs. r²SCAN tends to overestimate a metal's moments, so they may be too large or spurious. Only r²SCAN's values are of a state with spin, as the other methods' final runs have none, which is part of their spread. In r²SCAN two starts ended in different states of the spins, and this is the lowest that we found.", "r²SCAN": 0.559, "PBEsol": 0.664, "RPBE": 0.684}, {"member": "the 0.63 nm (0001) film of VSi2 (C40), along [11-20]", "note": "It has moments in r²SCAN, unlike the bulk in these runs. r²SCAN tends to overestimate a metal's moments, so they may be too large or spurious.", "r²SCAN": 0.247, "PBEsol": 0.374, "RPBE": 0.248}, {"member": "the 0.63 nm (001) film of IrSi (MnP type) with both faces ending in Si that, as cut, lies 0.89 Å above the next layer, of Ir, along [010]", "note": "In PBEsol+SOC the conductance changes by over half within 0.1 eV of the chemical potential, so a small error in the levels would move it much.", "r²SCAN": 0.441, "PBEsol": 0.486, "RPBE": 0.469, "PBEsol+SOC": 0.424}, {"member": "the 0.63 nm (01-12) film of Pt2Al3 (space group P-3m1), along [2-1-10]", "r²SCAN": 0.544, "PBEsol": 0.548, "RPBE": 0.549, "PBEsol+SOC": 0.496}, {"member": "the 0.63 nm (10-11) film of Re (hcp) with both faces ending in Re that, as cut, lies 0.35 Å above the next layer, along [1-210]", "r²SCAN": 1.42, "PBEsol": 1.46, "RPBE": 1.41, "PBEsol+SOC": 1.27}, {"member": "the 0.63 nm (100) film of Cu3Al (space group Pmmn), along [001]", "r²SCAN": 1.01, "PBEsol": 1.01, "RPBE": 0.951}, {"member": "the 0.63 nm (100) film of Mo (bcc), along [001]", "note": "It has moments in r²SCAN, unlike the bulk in these runs. r²SCAN tends to overestimate a metal's moments, so they may be too large or spurious. The methods differ by over half on the largest moment, which is part of their spread.", "r²SCAN": 1.2, "PBEsol": 1.39, "RPBE": 1.34, "PBEsol+SOC": 1.36}, {"member": "the 0.63 nm (100) film of W (bcc), along [001]", "note": "It has moments in r²SCAN, unlike the bulk in these runs. r²SCAN tends to overestimate a metal's moments, so they may be too large or spurious. The methods differ by over half on the largest moment, which is part of their spread.", "r²SCAN": 0.938, "PBEsol": 1.11, "RPBE": 1.07, "PBEsol+SOC": 0.97}, {"member": "the 0.63 nm (11-20) film of Pd2Al3 (D513), along [0001]", "r²SCAN": 0.716, "PBEsol": 0.747, "RPBE": 0.716, "PBEsol+SOC": 0.719}, {"member": "the 0.63 nm (110) film of PtAl2 (fluorite), along [1-10]", "r²SCAN": 0.716, "PBEsol": 0.729, "RPBE": 0.721, "PBEsol+SOC": 0.589}, {"member": "the 0.63 nm (110) film of RhAl (CsCl type), along [001]", "r²SCAN": 0.83, "PBEsol": 0.844, "RPBE": 0.795, "PBEsol+SOC": 0.826}, {"member": "the 0.63 nm (110) film of RuAl (CsCl type), along [001]", "r²SCAN": 1.02, "PBEsol": 1.08, "RPBE": 1.04, "PBEsol+SOC": 1.04}, {"member": "the 0.63 nm (110) film of TaC (rock salt), along [1-10]", "r²SCAN": 0.746, "PBEsol": 0.766, "RPBE": 0.744, "PBEsol+SOC": 0.742}, {"member": "the 0.64 nm (0001) film of Ru (hcp), along [11-20]", "r²SCAN": 1.64, "PBEsol": 1.67, "RPBE": 1.62, "PBEsol+SOC": 1.67}, {"member": "the 0.64 nm (001) film of Al3Ti (D022) with both faces ending in Al, along [010]", "r²SCAN": 0.629, "PBEsol": 0.604, "RPBE": 0.592}, {"member": "the 0.64 nm (001) film of RhSi (MnP type) with both faces ending in Si that, as cut, lies 0.93 Å above the next layer, of Rh, along [010]", "r²SCAN": 0.517, "PBEsol": 0.53, "RPBE": 0.492, "PBEsol+SOC": 0.526}, {"member": "the 0.64 nm (001) film of TiSi2 (C54), along [1-10]", "r²SCAN": 0.5, "PBEsol": 0.512, "RPBE": 0.533}, {"member": "the 0.64 nm (010) film of Cu3Al (space group Pmmn) with both faces ending in Al and Cu, along [100]", "r²SCAN": 1.11, "PBEsol": 1.14, "RPBE": 1.11}, {"member": "the 0.64 nm (10-10) film of Co (hcp) with both faces ending in Co that, as cut, lies 0.71 Å above the next layer, along [1-210]", "PBEsol": 1.24, "r²SCAN": 1.28, "RPBE": 1.2}, {"member": "the 0.64 nm (100) film of Mo2N (fcc metal with ordered N in half of its octahedral holes), along [010]", "r²SCAN": 0.702, "PBEsol": 0.746, "RPBE": 0.697, "PBEsol+SOC": 0.687}, {"member": "the 0.64 nm (100) film of TiN (rock salt), along [011]", "r²SCAN": 1.18, "PBEsol": 1.2, "RPBE": 1.16}, {"member": "the 0.64 nm (100) film of W2N (fcc metal with ordered N in half of its octahedral holes), along [010]", "r²SCAN": 0.679, "PBEsol": 0.699, "RPBE": 0.681, "PBEsol+SOC": 0.659}, {"member": "the 0.64 nm (11-20) film of Al3Ir (space group P6_3/mmc), along [1-100]", "r²SCAN": 0.563, "PBEsol": 0.572, "RPBE": 0.562, "PBEsol+SOC": 0.522}, {"member": "the 0.64 nm (110) film of AuAl2 (fluorite), along [1-10]", "r²SCAN": 0.717, "PBEsol": 0.731, "RPBE": 0.718, "PBEsol+SOC": 0.687}, {"member": "the 0.64 nm (110) film of HfN (rock salt), along [1-10]", "note": "It has moments in r²SCAN, unlike the bulk in these runs. r²SCAN tends to overestimate a metal's moments, so they may be too large or spurious. The methods differ by over half on the largest moment, which is part of their spread. PBEsol's state has some spin, which PBEsol+SOC leaves out, so their difference needn't have the size, or even the sign, of spin–orbit coupling's own effect. In PBEsol a start from larger moments didn't settle or gave no result. In RPBE two starts ended in different states of the spins. In PBEsol+SOC the conductance changes by over half within 0.1 eV of the chemical potential, so a small error in the levels would move it much.", "r²SCAN": 0.748, "PBEsol": 0.774, "RPBE": 0.767, "PBEsol+SOC": 0.726}, {"member": "the 0.64 nm (110) film of IrAl (CsCl type), along [001]", "r²SCAN": 1.07, "PBEsol": 1.08, "RPBE": 1.05, "PBEsol+SOC": 1.05}, {"member": "the 0.64 nm (110) film of Nb3Al (A15) with both faces ending in Nb that, as cut, lies 0.92 Å above the next layer, of Al, along [001]", "r²SCAN": 0.457, "PBEsol": 0.472, "RPBE": 0.476, "PBEsol+SOC": 0.44}, {"member": "the 0.64 nm (110) film of OsAl (CsCl type), along [001]", "r²SCAN": 1.23, "PBEsol": 1.32, "RPBE": 1.24, "PBEsol+SOC": 1.02}, {"member": "the 0.64 nm (111) film of Nb3Al (A15) with both faces ending in Al, along [10-1]", "r²SCAN": 0.414, "PBEsol": 0.443, "RPBE": 0.41, "PBEsol+SOC": 0.441}, {"member": "the 0.64 nm (111) film of TaC (rock salt) with both faces ending in Ta, along [10-1]", "r²SCAN": 0.74, "PBEsol": 0.949, "RPBE": 0.802, "PBEsol+SOC": 0.906}, {"member": "the 0.64 nm (111) film of TaN (rock salt) with both faces ending in Ta, along [10-1]", "r²SCAN": 0.722, "PBEsol": 0.766, "RPBE": 0.732, "PBEsol+SOC": 0.699}, {"member": "the 0.65 nm (0001) film of Os (hcp), along [11-20]", "r²SCAN": 1.48, "PBEsol": 1.51, "RPBE": 1.47, "PBEsol+SOC": 1.46}, {"member": "the 0.65 nm (100) film of TiSi (FeB type) with both faces ending in Ti that, as cut, lies 0.86 Å above the next layer, of Si, along [010]", "note": "In r²SCAN, PBEsol and RPBE the conductance changes by over half within 0.1 eV of the chemical potential, so a small error in the levels would move it much.", "r²SCAN": 0.0763, "PBEsol": 0.144, "RPBE": 0.116}, {"member": "the 0.65 nm (11-20) film of MoP (WC type), along [0001]", "r²SCAN": 0.559, "PBEsol": 0.666, "RPBE": 0.644, "PBEsol+SOC": 0.662}, {"member": "the 0.65 nm (11-20) film of Pd2Si (Fe2P type) whose faces are the two unlike sides of one cut, with the upper ending in Pd that, as cut, lies 0.44 Å above the next layer, of Pd, along [0001]", "r²SCAN": 0.546, "PBEsol": 0.557, "RPBE": 0.55, "PBEsol+SOC": 0.556}, {"member": "the 0.65 nm (110) film of Ru2Al3 (Os2Al3 type), along [1-10]", "r²SCAN": 0.659, "PBEsol": 0.676, "RPBE": 0.656, "PBEsol+SOC": 0.606}, {"member": "the 0.65 nm (110) film of ZrN (rock salt), along [1-10]", "note": "It has moments in r²SCAN, unlike the bulk in these runs. r²SCAN tends to overestimate a metal's moments, so they may be too large or spurious. The methods differ by over half on the largest moment, which is part of their spread.", "r²SCAN": 0.781, "PBEsol": 0.765, "RPBE": 0.775, "PBEsol+SOC": 0.759}, {"member": "the 0.65 nm (111) film of Al2Sc (C15) with both faces ending in Al that, as cut, lies 1.64 Å above the next layer, of Sc, along [10-1]", "note": "In r²SCAN, PBEsol and RPBE the conductance changes by over half within 0.1 eV of the chemical potential, so a small error in the levels would move it much.", "r²SCAN": 0.437, "PBEsol": 0.452, "RPBE": 0.441}, {"member": "the 0.65 nm (111) film of HfN (rock salt) with both faces ending in Hf, along [10-1]", "note": "It has moments in r²SCAN, unlike the bulk in these runs. r²SCAN tends to overestimate a metal's moments, so they may be too large or spurious. In RPBE the conductance changes by over half within 0.1 eV of the chemical potential, so a small error in the levels would move it much.", "r²SCAN": 0.534, "PBEsol": 0.937, "RPBE": 0.61}, {"member": "the 0.65 nm (112) film of TaP (TaAs type) whose faces are the two unlike sides of one cut, with the upper ending in Ta, along [1-10]", "note": "It has moments in r²SCAN, unlike the bulk in these runs. r²SCAN tends to overestimate a metal's moments, so they may be too large or spurious. The methods differ by over half on the largest moment, which is part of their spread.", "r²SCAN": 0.207, "PBEsol": 0.425, "RPBE": 0.382, "PBEsol+SOC": 0.413}, {"member": "the 0.66 nm (0001) film of NbSi2 (C40), along [11-20]", "r²SCAN": 0.594, "PBEsol": 0.622, "RPBE": 0.576, "PBEsol+SOC": 0.614}, {"member": "the 0.66 nm (0001) film of TaSi2 (C40), along [11-20]", "r²SCAN": 0.763, "PBEsol": 0.772, "RPBE": 0.762, "PBEsol+SOC": 0.681}, {"member": "the 0.66 nm (001) film of Al3Hf (D022) with both faces ending in Al, along [010]", "r²SCAN": 0.586, "PBEsol": 0.585, "RPBE": 0.538, "PBEsol+SOC": 0.58}, {"member": "the 0.66 nm (100) film of CoSi (B20) with both faces ending in Co and Si that, as cut, lies 0.87 Å above the next layer, of Co and Si, along [010]", "note": "It has moments in r²SCAN, unlike the bulk in these runs. r²SCAN tends to overestimate a metal's moments, so they may be too large or spurious. The methods differ by over half on the largest moment, which is part of their spread. In RPBE the conductance changes by over half within 0.1 eV of the chemical potential, so a small error in the levels would move it much.", "r²SCAN": 0.405, "PBEsol": 0.394, "RPBE": 0.283}, {"member": "the 0.66 nm (100) film of CoSi (B20) with both faces ending in Co and Si that, as cut, lies 1.32 Å above the next layer, of Co and Si, along [010]", "note": "It has moments in r²SCAN, unlike the bulk in these runs. r²SCAN tends to overestimate a metal's moments, so they may be too large or spurious. The methods differ by over half on the largest moment, which is part of their spread.", "r²SCAN": 0.292, "PBEsol": 0.383, "RPBE": 0.405}, {"member": "the 0.66 nm (100) film of Nb (bcc), along [001]", "note": "It has moments in r²SCAN, unlike the bulk in these runs. r²SCAN tends to overestimate a metal's moments, so they may be too large or spurious. The methods differ by over half on the largest moment, which is part of their spread.", "r²SCAN": 1.05, "PBEsol": 1.29, "RPBE": 1.09}, {"member": "the 0.66 nm (100) film of Ta (bcc), along [001]", "r²SCAN": 0.696, "PBEsol": 0.863, "RPBE": 0.731, "PBEsol+SOC": 0.874}, {"member": "the 0.66 nm (100) film of TaN (rock salt), along [011]", "note": "In this crystal's thicker (100) films even the interior relaxes away from rock salt, by about 0.2 Å, to below the ideal crystal that is our reference. So on the whole the excess energy for each area keeps falling with thickness (in r²SCAN from 1.03 J/m² at 0.44 nm to −0.61 at 3.08 nm), and isn't a surface energy. Nor is the conductance over the bulk's only an effect of size.", "r²SCAN": 1.77, "PBEsol": 1.8, "RPBE": 1.75, "PBEsol+SOC": 1.51}, {"member": "the 0.66 nm (100) film of TaP (TaAs type), along [010]", "r²SCAN": 0.327, "PBEsol": 0.409, "RPBE": 0.36, "PBEsol+SOC": 0.366}, {"member": "the 0.66 nm (101) film of Pt2Si (space group I4/mmm) with both faces ending in Pt that, as cut, lies 0.82 Å above the next layer, of Si, along [010]", "r²SCAN": 0.491, "PBEsol": 0.497, "RPBE": 0.483, "PBEsol+SOC": 0.486}, {"member": "the 0.66 nm (101) film of Ru2Al3 (Os2Al3 type) with both faces ending in Al that, as cut, lies 0.58 Å above the next layer, of Al, along [010]", "r²SCAN": 0.541, "PBEsol": 0.54, "RPBE": 0.522, "PBEsol+SOC": 0.538}, {"member": "the 0.66 nm (110) film of Os2Al3 (Os2Al3 type), along [1-10]", "r²SCAN": 0.818, "PBEsol": 0.831, "RPBE": 0.786, "PBEsol+SOC": 0.591}, {"member": "the 0.66 nm (111) film of Rh (fcc), along [10-1]", "r²SCAN": 2.1, "PBEsol": 2.12, "RPBE": 2.05, "PBEsol+SOC": 2.08}, {"member": "the 0.66 nm (111) film of ZrN (rock salt) with both faces ending in Zr, along [10-1]", "note": "It has moments in r²SCAN, unlike the bulk in these runs. r²SCAN tends to overestimate a metal's moments, so they may be too large or spurious.", "r²SCAN": 0.542, "PBEsol": 0.671, "RPBE": 0.583}, {"member": "the 0.66 nm (112) film of NbP (TaAs type) whose faces are the two unlike sides of one cut, with the upper ending in Nb, along [1-10]", "note": "It has moments in r²SCAN, unlike the bulk in these runs. r²SCAN tends to overestimate a metal's moments, so they may be too large or spurious. The methods differ by over half on the largest moment, which is part of their spread.", "r²SCAN": 0.143, "PBEsol": 0.554, "RPBE": 0.409, "PBEsol+SOC": 0.544}, {"member": "the 0.67 nm (0001) film of Re (hcp), along [11-20]", "r²SCAN": 1.78, "PBEsol": 1.85, "RPBE": 1.78, "PBEsol+SOC": 1.68}, {"member": "the 0.67 nm (010) film of NiSi (MnP type), along [100]", "r²SCAN": 0.705, "PBEsol": 0.712, "RPBE": 0.673}, {"member": "the 0.67 nm (10-11) film of Ti (hcp) with both faces ending in Ti that, as cut, lies 0.37 Å above the next layer, along [1-210]", "note": "It has moments in r²SCAN, unlike the bulk in these runs. r²SCAN tends to overestimate a metal's moments, so they may be too large or spurious. The methods differ by over half on the largest moment, which is part of their spread. In r²SCAN the conductance changes by over half within 0.1 eV of the chemical potential, so a small error in the levels would move it much.", "r²SCAN": 0.564, "PBEsol": 0.549, "RPBE": 0.616}, {"member": "the 0.67 nm (100) film of Mo3Si (A15) with both faces ending in Mo and Si, along [010]", "r²SCAN": 0.904, "PBEsol": 0.976, "RPBE": 0.913, "PBEsol+SOC": 0.947}, {"member": "the 0.67 nm (100) film of NbP (TaAs type), along [010]", "r²SCAN": 0.473, "PBEsol": 0.485, "RPBE": 0.47, "PBEsol+SOC": 0.475}, {"member": "the 0.67 nm (100) film of TaC (rock salt), along [011]", "r²SCAN": 0.995, "PBEsol": 1.0, "RPBE": 0.984, "PBEsol+SOC": 0.978}, {"member": "the 0.67 nm (101) film of Os2Al3 (Os2Al3 type) with both faces ending in Al that, as cut, lies 0.59 Å above the next layer, of Al, along [010]", "r²SCAN": 0.57, "PBEsol": 0.612, "RPBE": 0.58, "PBEsol+SOC": 0.604}, {"member": "the 0.67 nm (110) film of Mo (bcc), along [1-1-1]", "r²SCAN": 1.56, "PBEsol": 1.65, "RPBE": 1.57, "PBEsol+SOC": 1.61}, {"member": "the 0.67 nm (110) film of Rh (fcc), along [1-10]", "note": "It has moments in r²SCAN, unlike the bulk in these runs. r²SCAN tends to overestimate a metal's moments, so they may be too large or spurious. The methods differ by over half on the largest moment, which is part of their spread.", "r²SCAN": 1.51, "PBEsol": 1.83, "RPBE": 1.69, "PBEsol+SOC": 1.72}, {"member": "the 0.67 nm (110) film of W (bcc), along [1-1-1]", "r²SCAN": 1.34, "PBEsol": 1.49, "RPBE": 1.38, "PBEsol+SOC": 1.37}, {"member": "the 0.67 nm (111) film of Ir (fcc), along [10-1]", "r²SCAN": 2.15, "PBEsol": 2.19, "RPBE": 2.12, "PBEsol+SOC": 2.02}, {"member": "the 0.67 nm (111) film of Nb (bcc), along [10-1]", "note": "It has moments in r²SCAN, unlike the bulk in these runs. r²SCAN tends to overestimate a metal's moments, so they may be too large or spurious. The methods differ by over half on the largest moment, which is part of their spread.", "r²SCAN": 0.561, "PBEsol": 0.754, "RPBE": 0.726, "PBEsol+SOC": 0.753}, {"member": "the 0.67 nm (111) film of Ta (bcc), along [10-1]", "note": "It has moments in r²SCAN, unlike the bulk in these runs. r²SCAN tends to overestimate a metal's moments, so they may be too large or spurious. The methods differ by over half on the largest moment, which is part of their spread.", "r²SCAN": 0.472, "PBEsol": 0.707, "RPBE": 0.69, "PBEsol+SOC": 0.674}, {"member": "the 0.67 nm (112) film of TaAs (TaAs type) whose faces are the two unlike sides of one cut, with the upper ending in Ta, along [1-10]", "note": "It has moments in r²SCAN, unlike the bulk in these runs. r²SCAN tends to overestimate a metal's moments, so they may be too large or spurious. The methods differ by over half on the largest moment, which is part of their spread. In r²SCAN, PBEsol and PBEsol+SOC the conductance changes by over half within 0.1 eV of the chemical potential, so a small error in the levels would move it much.", "r²SCAN": 0.174, "PBEsol": 0.311, "RPBE": 0.245, "PBEsol+SOC": 0.273}, {"member": "the 0.68 nm (100) film of HfN (rock salt), along [011]", "r²SCAN": 0.924, "PBEsol": 0.962, "RPBE": 0.949, "PBEsol+SOC": 0.901}, {"member": "the 0.68 nm (100) film of Mo3Al (A15) with both faces ending in Al and Mo, along [010]", "note": "It has moments in r²SCAN, unlike the bulk in these runs. r²SCAN tends to overestimate a metal's moments, so they may be too large or spurious. The methods differ by over half on the largest moment, which is part of their spread.", "r²SCAN": 0.64, "PBEsol": 0.673, "RPBE": 0.648, "PBEsol+SOC": 0.628}, {"member": "the 0.68 nm (11-20) film of Ru (hcp), along [0001]", "note": "It has moments in r²SCAN, unlike the bulk in these runs. r²SCAN tends to overestimate a metal's moments, so they may be too large or spurious. The methods differ by over half on the largest moment, which is part of their spread.", "r²SCAN": 1.11, "PBEsol": 1.39, "RPBE": 1.36, "PBEsol+SOC": 1.21}, {"member": "the 0.68 nm (110) film of Ir (fcc), along [1-10]", "note": "It has moments in r²SCAN, unlike the bulk in these runs. r²SCAN tends to overestimate a metal's moments, so they may be too large or spurious. The methods differ by over half on the largest moment, which is part of their spread.", "r²SCAN": 1.47, "PBEsol": 1.72, "RPBE": 1.63, "PBEsol+SOC": 1.33}, {"member": "the 0.68 nm (110) film of MoSi2 (C11b), along [1-1-1]", "r²SCAN": 0.567, "PBEsol": 0.614, "RPBE": 0.606, "PBEsol+SOC": 0.605}, {"member": "the 0.68 nm (110) film of WSi2 (C11b), along [1-1-1]", "r²SCAN": 0.801, "PBEsol": 0.837, "RPBE": 0.817, "PBEsol+SOC": 0.768}, {"member": "the 0.68 nm (111) film of Pt (fcc), along [10-1]", "PBEsol": 1.91, "r²SCAN": 1.8, "RPBE": 1.81, "PBEsol+SOC": 1.6}, {"member": "the 0.68 nm (111) film of ScAl (CsCl type) with both faces ending in Al, along [10-1]", "r²SCAN": 0.357, "PBEsol": 0.402, "RPBE": 0.357}, {"member": "the 0.68 nm (112) film of NbAs (TaAs type) whose faces are the two unlike sides of one cut, with the upper ending in Nb, along [1-10]", "note": "It has moments in r²SCAN, unlike the bulk in these runs. r²SCAN tends to overestimate a metal's moments, so they may be too large or spurious. The methods differ by over half on the largest moment, which is part of their spread. In r²SCAN it has a gap, so only thermal carriers conduct, and their number is very unsure, as these functionals usually underestimate gaps. The work function is then counted from within that gap. In RPBE the conductance changes by over half within 0.1 eV of the chemical potential, so a small error in the levels would move it much.", "r²SCAN": 0.0263, "PBEsol": 0.409, "RPBE": 0.0951}, {"member": "the 0.69 nm (010) film of PdSi (MnP type), along [100]", "r²SCAN": 0.573, "PBEsol": 0.582, "RPBE": 0.56, "PBEsol+SOC": 0.58}, {"member": "the 0.69 nm (100) film of Al2Sc (C15) with both faces ending in Al, along [011]", "note": "The density hadn't fully settled in the relaxation's last step, so the structure and the moments that are listed with it are less sure. It has moments in r²SCAN, unlike the bulk in these runs. r²SCAN tends to overestimate a metal's moments, so they may be too large or spurious. The methods differ by over half on the largest moment, which is part of their spread.", "r²SCAN": 0.369, "PBEsol": 0.454, "RPBE": 0.351}, {"member": "the 0.69 nm (100) film of Co (fcc), along [011]", "note": "A start with moments didn't settle or gave no result, so a lower magnetic state may be missed.", "PBEsol": 1.57, "r²SCAN": 1.36, "RPBE": 1.45}, {"member": "the 0.69 nm (100) film of NbAs (TaAs type), along [010]", "note": "It has moments in r²SCAN, unlike the bulk in these runs. r²SCAN tends to overestimate a metal's moments, so they may be too large or spurious. The methods differ by over half on the largest moment, which is part of their spread. In r²SCAN two starts ended in different states of the spins, and this is the lowest that we found.", "r²SCAN": 0.417, "PBEsol": 0.497, "RPBE": 0.465, "PBEsol+SOC": 0.461}, {"member": "the 0.69 nm (100) film of Ni (fcc), along [011]", "PBEsol": 1.65, "r²SCAN": 1.58, "RPBE": 1.59}, {"member": "the 0.69 nm (100) film of TaAs (TaAs type), along [010]", "note": "In r²SCAN, PBEsol, RPBE and PBEsol+SOC the conductance changes by over half within 0.1 eV of the chemical potential, so a small error in the levels would move it much.", "r²SCAN": 0.103, "PBEsol": 0.245, "RPBE": 0.174, "PBEsol+SOC": 0.196}, {"member": "the 0.69 nm (100) film of ZrN (rock salt), along [011]", "r²SCAN": 0.977, "PBEsol": 1.01, "RPBE": 0.978, "PBEsol+SOC": 0.995}, {"member": "the 0.69 nm (11-20) film of Os (hcp), along [0001]", "r²SCAN": 1.33, "PBEsol": 1.32, "RPBE": 1.29, "PBEsol+SOC": 1.02}, {"member": "the 0.69 nm (110) film of Pt (fcc), along [1-10]", "PBEsol": 1.98, "r²SCAN": 1.92, "RPBE": 1.89, "PBEsol+SOC": 1.42}, {"member": "the 0.69 nm (110) film of PtAl (B20) with both faces ending in Al that, as cut, lies 0.65 Å above the next layer, of Al and Pt, along [001]", "r²SCAN": 0.573, "PBEsol": 0.587, "RPBE": 0.597, "PBEsol+SOC": 0.51}, {"member": "the 0.69 nm (111) film of Al (fcc), along [10-1]", "r²SCAN": 1.22, "PBEsol": 1.29, "RPBE": 1.27}, {"member": "the 0.69 nm (111) film of AuAl2 (fluorite) with both faces ending in Al that, as cut, lies 0.87 Å above the next layer, of Au, along [10-1]", "r²SCAN": 0.845, "PBEsol": 0.84, "RPBE": 0.775, "PBEsol+SOC": 0.808}, {"member": "the 0.69 nm (111) film of TiAl (L10), along [1-10]", "note": "Its planes and directions are indexed in the four-atom, face-centred cell. It has moments in r²SCAN, unlike the bulk in these runs. r²SCAN tends to overestimate a metal's moments, so they may be too large or spurious. The methods differ by over half on the largest moment, which is part of their spread. In PBEsol two starts ended in different states of the spins. ", "r²SCAN": 0.373, "PBEsol": 0.796, "RPBE": 0.558}, {"member": "the 0.69 nm (112) film of Al3Ti (D022), along [11-1]", "note": "It has moments in r²SCAN, unlike the bulk in these runs. r²SCAN tends to overestimate a metal's moments, so they may be too large or spurious. The methods differ by over half on the largest moment, which is part of their spread.", "r²SCAN": 0.371, "PBEsol": 0.438, "RPBE": 0.468}, {"member": "the 0.70 nm (0001) film of Ti (hcp), along [11-20]", "note": "It has moments in r²SCAN, unlike the bulk in these runs. r²SCAN tends to overestimate a metal's moments, so they may be too large or spurious. The methods differ by over half on the largest moment, which is part of their spread.", "r²SCAN": 0.775, "PBEsol": 1.17, "RPBE": 1.04}, {"member": "the 0.70 nm (001) film of Ni2Si (δ phase) with both faces ending in Ni that, as cut, lies 0.64 Å above the next layer, of Si, along [010]", "r²SCAN": 0.602, "PBEsol": 0.622, "RPBE": 0.614}, {"member": "the 0.70 nm (001) film of Pt2Si (space group I4/mmm) with both faces ending in Si, along [010]", "r²SCAN": 0.641, "PBEsol": 0.651, "RPBE": 0.626, "PBEsol+SOC": 0.605}, {"member": "the 0.70 nm (01-11) film of Ta2N (anti-CdI2 type) with both faces ending in Ta that, as cut, lies 0.18 Å above the next layer, of N, along [2-1-10]", "r²SCAN": 0.506, "PBEsol": 0.483, "RPBE": 0.48, "PBEsol+SOC": 0.437}, {"member": "the 0.70 nm (10-10) film of Ru (hcp) with both faces ending in Ru that, as cut, lies 0.78 Å above the next layer, along [1-210]", "note": "It has moments in r²SCAN, unlike the bulk in these runs. r²SCAN tends to overestimate a metal's moments, so they may be too large or spurious. The methods differ by over half on the largest moment, which is part of their spread.", "r²SCAN": 1.61, "PBEsol": 1.86, "RPBE": 1.73, "PBEsol+SOC": 1.76}, {"member": "the 0.70 nm (100) film of Ru2Si (space group Pnma) with both faces ending in Ru that, as cut, lies 0.18 Å above the next layer, of Si, along [010]", "note": "It has moments in r²SCAN, unlike the bulk in these runs. r²SCAN tends to overestimate a metal's moments, so they may be too large or spurious. The methods differ by over half on the largest moment, which is part of their spread.", "r²SCAN": 0.76, "PBEsol": 0.791, "RPBE": 0.77, "PBEsol+SOC": 0.766}, {"member": "the 0.70 nm (110) film of Nb (bcc), along [1-1-1]", "r²SCAN": 1.4, "PBEsol": 1.53, "RPBE": 1.43, "PBEsol+SOC": 1.51}, {"member": "the 0.70 nm (110) film of Ta (bcc), along [1-1-1]", "r²SCAN": 1.43, "PBEsol": 1.46, "RPBE": 1.41, "PBEsol+SOC": 1.4}, {"member": "the 0.70 nm (110) film of TiAl (L10) with both faces ending in Al, along [1-10]", "note": "Its planes and directions are indexed in the four-atom, face-centred cell. It has moments in r²SCAN, unlike the bulk in these runs. r²SCAN tends to overestimate a metal's moments, so they may be too large or spurious. The methods differ by over half on the largest moment, which is part of their spread.", "r²SCAN": 0.747, "PBEsol": 0.952, "RPBE": 0.874}, {"member": "the 0.70 nm (112) film of Al3Hf (D022), along [11-1]", "r²SCAN": 0.43, "PBEsol": 0.456, "RPBE": 0.429, "PBEsol+SOC": 0.426}, {"member": "the 0.71 nm (0001) film of WC (WC type) with both faces ending in W, along [11-20]", "r²SCAN": 0.517, "PBEsol": 0.632, "RPBE": 0.566, "PBEsol+SOC": 0.67}, {"member": "the 0.71 nm (001) film of Os2Al3 (Os2Al3 type) with both faces ending in Al that, as cut, lies 1.26 Å above the next layer, of Os, along [010]", "r²SCAN": 0.503, "PBEsol": 0.502, "RPBE": 0.487, "PBEsol+SOC": 0.521}, {"member": "the 0.71 nm (001) film of Ru2Al3 (Os2Al3 type) with both faces ending in Al that, as cut, lies 1.26 Å above the next layer, of Ru, along [010]", "r²SCAN": 0.495, "PBEsol": 0.494, "RPBE": 0.48, "PBEsol+SOC": 0.494}, {"member": "the 0.71 nm (001) film of TiSi2 (C49), along [100]", "r²SCAN": 0.505, "PBEsol": 0.532, "RPBE": 0.499}, {"member": "the 0.71 nm (10-10) film of Os (hcp) with both faces ending in Os that, as cut, lies 0.79 Å above the next layer, along [1-210]", "note": "It has moments in r²SCAN, unlike the bulk in these runs. r²SCAN tends to overestimate a metal's moments, so they may be too large or spurious. The methods differ by over half on the largest moment, which is part of their spread.", "r²SCAN": 1.62, "PBEsol": 1.73, "RPBE": 1.68, "PBEsol+SOC": 1.41}, {"member": "the 0.71 nm (10-10) film of Ta2N (anti-CdI2 type) with both faces ending in Ta that, as cut, lies 0.89 Å above the next layer, of Ta, along [1-210]", "note": "It has moments in r²SCAN, unlike the bulk in these runs. r²SCAN tends to overestimate a metal's moments, so they may be too large or spurious. The methods differ by over half on the largest moment, which is part of their spread.", "r²SCAN": 0.683, "PBEsol": 0.807, "RPBE": 0.786, "PBEsol+SOC": 0.721}, {"member": "the 0.71 nm (100) film of CoAl (CsCl type) with both faces ending in Al, along [010]", "PBEsol": 0.821, "r²SCAN": 0.715, "RPBE": 0.797}, {"member": "the 0.71 nm (100) film of CoSi2 (fluorite) with both faces ending in Si, along [011]", "r²SCAN": 0.784, "PBEsol": 0.742, "RPBE": 0.667}, {"member": "the 0.71 nm (110) film of Al (fcc), along [1-10]", "r²SCAN": 1.34, "PBEsol": 1.34, "RPBE": 1.34}, {"member": "the 0.71 nm (110) film of Al3Zr (D023) with both faces ending in Al, along [1-10]", "r²SCAN": 0.423, "PBEsol": 0.443, "RPBE": 0.419, "PBEsol+SOC": 0.426}, {"member": "the 0.71 nm (110) film of CuAl2 (θ phase) with both faces ending in Al that, as cut, lies 0.77 Å above the next layer, of Cu, along [001]", "r²SCAN": 0.985, "PBEsol": 1.03, "RPBE": 0.986}, {"member": "the 0.71 nm (111) film of Ag (fcc), along [10-1]", "r²SCAN": 0.957, "PBEsol": 0.987, "RPBE": 0.906, "PBEsol+SOC": 0.987}, {"member": "the 0.71 nm (111) film of Al3Sc (L12), along [10-1]", "note": "In r²SCAN, PBEsol and RPBE the conductance changes by over half within 0.1 eV of the chemical potential, so a small error in the levels would move it much.", "r²SCAN": 0.274, "PBEsol": 0.278, "RPBE": 0.298}, {"member": "the 0.71 nm (111) film of Au (fcc), along [10-1]", "r²SCAN": 0.967, "PBEsol": 0.998, "RPBE": 0.931, "PBEsol+SOC": 1.0}, {"member": "the 0.72 nm (0001) film of TaN (WC type) with both faces ending in Ta, along [11-20]", "note": "It has moments in r²SCAN, unlike the bulk in these runs. r²SCAN tends to overestimate a metal's moments, so they may be too large or spurious. The methods differ by over half on the largest moment, which is part of their spread. In r²SCAN two starts ended in different states of the spins, and this is the lowest that we found.", "r²SCAN": 0.655, "PBEsol": 0.892, "RPBE": 0.876, "PBEsol+SOC": 0.888}, {"member": "the 0.72 nm (010) film of PtSi (MnP type), along [100]", "r²SCAN": 0.527, "PBEsol": 0.524, "RPBE": 0.485, "PBEsol+SOC": 0.464}, {"member": "the 0.72 nm (10-10) film of Re (hcp) with both faces ending in Re that, as cut, lies 0.80 Å above the next layer, along [1-210]", "r²SCAN": 1.33, "PBEsol": 1.36, "RPBE": 1.32, "PBEsol+SOC": 1.14}, {"member": "the 0.72 nm (100) film of Nb3Al (A15) with both faces ending in Al and Nb, along [010]", "note": "It has moments in r²SCAN, unlike the bulk in these runs. r²SCAN tends to overestimate a metal's moments, so they may be too large or spurious. The methods differ by over half on the largest moment, which is part of their spread.", "r²SCAN": 0.619, "PBEsol": 0.632, "RPBE": 0.639, "PBEsol+SOC": 0.599}, {"member": "the 0.72 nm (100) film of NiAl (CsCl type) with both faces ending in Al, along [010]", "note": "It has moments in r²SCAN, unlike the bulk in these runs. r²SCAN tends to overestimate a metal's moments, so they may be too large or spurious. Only r²SCAN's values are of a state with spin, as the other methods' final runs have none, which is part of their spread. In r²SCAN two starts ended in different states of the spins, and this is the lowest that we found. In r²SCAN its moments gain under 5 meV, and weren't checked on denser k-points, so the state with no spin may be as low.", "r²SCAN": 1.12, "PBEsol": 1.26, "RPBE": 1.25}, {"member": "the 0.72 nm (100) film of NiSi2 (fluorite) with both faces ending in Si, along [011]", "r²SCAN": 0.98, "PBEsol": 0.993, "RPBE": 0.975}, {"member": "the 0.72 nm (100) film of Ta2Si (CuAl2 type) with both faces ending in Si, along [001]", "r²SCAN": 0.843, "PBEsol": 0.884, "RPBE": 0.856, "PBEsol+SOC": 0.647}, {"member": "the 0.72 nm (110) film of Al3Sc (L12) with both faces ending in Al, along [001]", "r²SCAN": 0.773, "PBEsol": 0.805, "RPBE": 0.759}, {"member": "the 0.72 nm (110) film of ScAl (CsCl type), along [001]", "r²SCAN": 0.68, "PBEsol": 0.702, "RPBE": 0.678}, {"member": "the 0.73 nm (001) film of HfSi2 (C49), along [100]", "r²SCAN": 0.415, "PBEsol": 0.436, "RPBE": 0.41, "PBEsol+SOC": 0.434}, {"member": "the 0.73 nm (001) film of ZrSi2 (C49), along [100]", "r²SCAN": 0.374, "PBEsol": 0.405, "RPBE": 0.382, "PBEsol+SOC": 0.404}, {"member": "the 0.73 nm (010) film of TiSi (FeB type), along [001]", "note": "In r²SCAN and RPBE the conductance changes by over half within 0.1 eV of the chemical potential, so a small error in the levels would move it much.", "r²SCAN": 0.251, "PBEsol": 0.276, "RPBE": 0.258}, {"member": "the 0.73 nm (100) film of OsSi (CsCl type) with both faces ending in Si, along [010]", "note": "A start with moments didn't settle or gave no result, so a lower magnetic state may be missed. It has moments in r²SCAN, unlike the bulk in these runs. r²SCAN tends to overestimate a metal's moments, so they may be too large or spurious. The methods differ by over half on the largest moment, which is part of their spread. In r²SCAN two starts ended in different states of the spins, and this is the lowest that we found.", "r²SCAN": 0.524, "PBEsol": 0.986, "RPBE": 0.942, "PBEsol+SOC": 0.879}, {"member": "the 0.73 nm (100) film of PtAl (B20) with both faces ending in Al and Pt that, as cut, lies 0.92 Å above the next layer, of Al and Pt, along [010]", "r²SCAN": 0.452, "PBEsol": 0.462, "RPBE": 0.471, "PBEsol+SOC": 0.411}, {"member": "the 0.73 nm (100) film of RuSi (CsCl type) with both faces ending in Si, along [010]", "note": "It has moments in r²SCAN, unlike the bulk in these runs. r²SCAN tends to overestimate a metal's moments, so they may be too large or spurious.", "r²SCAN": 0.627, "PBEsol": 0.931, "RPBE": 0.859}, {"member": "the 0.73 nm (11-20) film of TaN (WC type), along [0001]", "note": "It has moments in r²SCAN, unlike the bulk in these runs. r²SCAN tends to overestimate a metal's moments, so they may be too large or spurious. The methods differ by over half on the largest moment, which is part of their spread. In r²SCAN and RPBE the conductance changes by over half within 0.1 eV of the chemical potential, so a small error in the levels would move it much.", "r²SCAN": 0.515, "PBEsol": 0.605, "RPBE": 0.505}, {"member": "the 0.73 nm (11-20) film of WC (WC type), along [0001]", "note": "It has moments in r²SCAN, unlike the bulk in these runs. r²SCAN tends to overestimate a metal's moments, so they may be too large or spurious. The methods differ by over half on the largest moment, which is part of their spread.", "r²SCAN": 0.538, "PBEsol": 0.606, "RPBE": 0.56, "PBEsol+SOC": 0.597}, {"member": "the 0.73 nm (110) film of Ag (fcc), along [1-10]", "r²SCAN": 0.95, "PBEsol": 0.981, "RPBE": 0.897, "PBEsol+SOC": 0.981}, {"member": "the 0.73 nm (110) film of Au (fcc), along [1-10]", "r²SCAN": 0.949, "PBEsol": 0.99, "RPBE": 0.913, "PBEsol+SOC": 0.997}, {"member": "the 0.73 nm (110) film of Co (fcc), along [1-10]", "PBEsol": 1.36, "r²SCAN": 1.34, "RPBE": 1.3}, {"member": "the 0.73 nm (110) film of Ni (fcc), along [1-10]", "PBEsol": 1.61, "r²SCAN": 1.55, "RPBE": 1.56}, {"member": "the 0.73 nm (110) film of Ta2Si (CuAl2 type) with both faces ending in Ta that, as cut, lies 0.75 Å above the next layer, of Si, along [1-1-1]", "r²SCAN": 0.57, "PBEsol": 0.566, "RPBE": 0.568, "PBEsol+SOC": 0.475}, {"member": "the 0.73 nm (111) film of CoAl (CsCl type) with both faces ending in Al, along [10-1]", "PBEsol": 0.655, "r²SCAN": 0.731, "RPBE": 0.64}, {"member": "the 0.73 nm (111) film of Mo (bcc), along [10-1]", "r²SCAN": 0.795, "PBEsol": 0.78, "RPBE": 0.766, "PBEsol+SOC": 0.768}, {"member": "the 0.73 nm (111) film of W (bcc), along [10-1]", "note": "It has moments in r²SCAN, unlike the bulk in these runs. r²SCAN tends to overestimate a metal's moments, so they may be too large or spurious. The methods differ by over half on the largest moment, which is part of their spread.", "r²SCAN": 0.527, "PBEsol": 0.759, "RPBE": 0.683, "PBEsol+SOC": 0.639}, {"member": "the 0.74 nm (010) film of Ni2Si (δ phase), along [100]", "r²SCAN": 0.614, "PBEsol": 0.607, "RPBE": 0.608}, {"member": "the 0.74 nm (10-10) film of VSi2 (C40) with both faces ending in Si that, as cut, lies 0.64 Å above the next layer, of Si, along [1-210]", "r²SCAN": 0.265, "PBEsol": 0.275, "RPBE": 0.255}, {"member": "the 0.74 nm (10-11) film of VSi2 (C40) with both faces ending in Si that, as cut, lies 0.60 Å above the next layer, of Si, along [1-210]", "note": "It has moments in r²SCAN, unlike the bulk in these runs. r²SCAN tends to overestimate a metal's moments, so they may be too large or spurious. The methods differ by over half on the largest moment, which is part of their spread.", "r²SCAN": 0.222, "PBEsol": 0.287, "RPBE": 0.28}, {"member": "the 0.74 nm (100) film of Ni2Si (δ phase) with both faces ending in Ni that, as cut, lies 0.63 Å above the next layer, of Ni, along [010]", "r²SCAN": 0.767, "PBEsol": 0.781, "RPBE": 0.755}, {"member": "the 0.74 nm (100) film of RhAl (CsCl type) with both faces ending in Al, along [010]", "note": "It has moments in r²SCAN, unlike the bulk in these runs. r²SCAN tends to overestimate a metal's moments, so they may be too large or spurious. The methods differ by over half on the largest moment, which is part of their spread. PBEsol's state has some spin, which PBEsol+SOC leaves out, so their difference needn't have the size, or even the sign, of spin–orbit coupling's own effect.", "r²SCAN": 0.758, "PBEsol": 0.844, "RPBE": 0.766, "PBEsol+SOC": 0.862}, {"member": "the 0.74 nm (11-20) film of Co (hcp), along [0001]", "PBEsol": 0.977, "r²SCAN": 1.09, "RPBE": 0.972}, {"member": "the 0.74 nm (111) film of Mo3Si (A15) with both faces ending in Si, along [10-1]", "r²SCAN": 0.337, "PBEsol": 0.341, "RPBE": 0.334, "PBEsol+SOC": 0.323}, {"member": "the 0.74 nm (111) film of NiAl (CsCl type) with both faces ending in Al, along [10-1]", "r²SCAN": 0.941, "PBEsol": 0.997, "RPBE": 0.997}, {"member": "the 0.75 nm (001) film of TiSi (FeB type) with both faces ending in Si and Ti that, as cut, lies 1.13 Å above the next layer, of Si and Ti, along [010]", "note": "In r²SCAN and RPBE the conductance changes by over half within 0.1 eV of the chemical potential, so a small error in the levels would move it much.", "r²SCAN": 0.279, "PBEsol": 0.366, "RPBE": 0.302}, {"member": "the 0.75 nm (100) film of IrAl (CsCl type) with both faces ending in Al, along [010]", "note": "It has moments in r²SCAN, unlike the bulk in these runs. r²SCAN tends to overestimate a metal's moments, so they may be too large or spurious. PBEsol's state has some spin, which PBEsol+SOC leaves out, so their difference needn't have the size, or even the sign, of spin–orbit coupling's own effect.", "r²SCAN": 0.434, "PBEsol": 0.576, "RPBE": 0.52, "PBEsol+SOC": 0.7}, {"member": "the 0.75 nm (100) film of OsAl (CsCl type) with both faces ending in Al, along [010]", "r²SCAN": 0.58, "PBEsol": 0.597, "RPBE": 0.576, "PBEsol+SOC": 0.594}, {"member": "the 0.75 nm (100) film of RuAl (CsCl type) with both faces ending in Al, along [010]", "r²SCAN": 0.499, "PBEsol": 0.511, "RPBE": 0.489, "PBEsol+SOC": 0.512}, {"member": "the 0.75 nm (101) film of CuAl2 (θ phase) with both faces ending in Al that, as cut, lies 0.34 Å above the next layer, of Cu, along [1-1-1]", "r²SCAN": 0.639, "PBEsol": 0.657, "RPBE": 0.621}, {"member": "the 0.75 nm (101) film of Mo2N (fcc metal with ordered N in half of its octahedral holes) with both faces ending in Mo that, as cut, lies 0.94 Å above the next layer, of Mo and N, along [010]", "r²SCAN": 0.531, "PBEsol": 0.518, "RPBE": 0.52, "PBEsol+SOC": 0.485}, {"member": "the 0.75 nm (101) film of W2N (fcc metal with ordered N in half of its octahedral holes) with both faces ending in W that, as cut, lies 0.94 Å above the next layer, of N and W, along [010]", "note": "It has moments in r²SCAN, unlike the bulk in these runs. r²SCAN tends to overestimate a metal's moments, so they may be too large or spurious. The methods differ by over half on the largest moment, which is part of their spread. In r²SCAN two starts ended in different states of the spins, and this is the lowest that we found.", "r²SCAN": 0.529, "PBEsol": 0.591, "RPBE": 0.568, "PBEsol+SOC": 0.534}, {"member": "the 0.75 nm (110) film of CoSi2 (fluorite), along [1-10]", "r²SCAN": 0.759, "PBEsol": 0.763, "RPBE": 0.738}, {"member": "the 0.75 nm (110) film of TiN (rock salt), along [1-10]", "note": "It has moments in r²SCAN, unlike the bulk in these runs. r²SCAN tends to overestimate a metal's moments, so they may be too large or spurious. The methods differ by over half on the largest moment, which is part of their spread. In r²SCAN two starts ended in different states of the spins, and this is the lowest that we found.", "r²SCAN": 0.822, "PBEsol": 0.935, "RPBE": 0.891}, {"member": "the 0.75 nm (111) film of Mo3Al (A15) with both faces ending in Al, along [10-1]", "note": "In r²SCAN and PBEsol the conductance changes by over half within 0.1 eV of the chemical potential, so a small error in the levels would move it much.", "r²SCAN": 0.201, "PBEsol": 0.246, "RPBE": 0.227, "PBEsol+SOC": 0.235}, {"member": "the 0.76 nm (10-10) film of Ni2Al3 (D513) with both faces ending in Al, along [1-210]", "r²SCAN": 0.418, "PBEsol": 0.464, "RPBE": 0.45}, {"member": "the 0.76 nm (10-10) film of TaN (WC type) whose faces are the two unlike sides of one cut, with the upper ending in Ta, along [0001]", "r²SCAN": 0.416, "PBEsol": 0.431, "RPBE": 0.421, "PBEsol+SOC": 0.421}, {"member": "the 0.76 nm (10-10) film of Ti (hcp) with both faces ending in Ti that, as cut, lies 0.85 Å above the next layer, along [1-210]", "note": "A start with moments didn't settle or gave no result, so a lower magnetic state may be missed. The density hadn't fully settled in the relaxation's last step, so the structure and the moments that are listed with it are less sure. It has moments in r²SCAN, unlike the bulk in these runs. r²SCAN tends to overestimate a metal's moments, so they may be too large or spurious. The methods differ by over half on the largest moment, which is part of their spread.", "r²SCAN": 0.529, "PBEsol": 1.06, "RPBE": 0.853}, {"member": "the 0.76 nm (10-10) film of WC (WC type) whose faces are the two unlike sides of one cut, with the upper ending in C, along [0001]", "note": "A start with moments didn't settle or gave no result, so a lower magnetic state may be missed. It has moments in r²SCAN, unlike the bulk in these runs. r²SCAN tends to overestimate a metal's moments, so they may be too large or spurious. The methods differ by over half on the largest moment, which is part of their spread.", "r²SCAN": 0.899, "PBEsol": 1.03, "RPBE": 0.986, "PBEsol+SOC": 0.945}, {"member": "the 0.76 nm (100) film of Rh (fcc), along [011]", "note": "It has moments in r²SCAN, unlike the bulk in these runs. r²SCAN tends to overestimate a metal's moments, so they may be too large or spurious. The methods differ by over half on the largest moment, which is part of their spread.", "r²SCAN": 1.75, "PBEsol": 2.45, "RPBE": 2.03, "PBEsol+SOC": 2.26}, {"member": "the 0.76 nm (110) film of NiSi2 (fluorite), along [1-10]", "r²SCAN": 0.443, "PBEsol": 0.498, "RPBE": 0.501}, {"member": "the 0.76 nm (111) film of CoSi (B20) whose faces are the two unlike sides of one cut, with the upper ending in Co that, as cut, lies 0.71 Å above the next layer, of Si, along [10-1]", "note": "It has moments in r²SCAN, unlike the bulk in these runs. r²SCAN tends to overestimate a metal's moments, so they may be too large or spurious. The methods differ by over half on the largest moment, which is part of their spread.", "r²SCAN": 0.183, "PBEsol": 0.281, "RPBE": 0.268}, {"member": "the 0.76 nm (111) film of OsSi (CsCl type) with both faces ending in Si, along [10-1]", "r²SCAN": 0.6, "PBEsol": 0.657, "RPBE": 0.654, "PBEsol+SOC": 0.577}, {"member": "the 0.76 nm (111) film of RuSi (CsCl type) with both faces ending in Si, along [10-1]", "r²SCAN": 0.648, "PBEsol": 0.698, "RPBE": 0.709, "PBEsol+SOC": 0.651}, {"member": "the 0.77 nm (0001) film of Al3Ir (space group P6_3/mmc) with both faces ending in Al that, as cut, lies 1.32 Å above the next layer, of Al and Ir, along [11-20]", "note": "It has moments in r²SCAN, unlike the bulk in these runs. r²SCAN tends to overestimate a metal's moments, so they may be too large or spurious. In r²SCAN two starts ended in different states of the spins, and this is the lowest that we found. PBEsol's state has some spin, which PBEsol+SOC leaves out, so their difference needn't have the size, or even the sign, of spin–orbit coupling's own effect.", "r²SCAN": 0.552, "PBEsol": 0.549, "RPBE": 0.541, "PBEsol+SOC": 0.648}, {"member": "the 0.77 nm (010) film of RhSi (MnP type), along [100]", "note": "It has moments in r²SCAN, unlike the bulk in these runs. r²SCAN tends to overestimate a metal's moments, so they may be too large or spurious. The methods differ by over half on the largest moment, which is part of their spread.", "r²SCAN": 0.262, "PBEsol": 0.324, "RPBE": 0.306, "PBEsol+SOC": 0.309}, {"member": "the 0.77 nm (100) film of Ir (fcc), along [011]", "r²SCAN": 2.25, "PBEsol": 2.27, "RPBE": 2.21, "PBEsol+SOC": 1.87}, {"member": "the 0.77 nm (100) film of NiSi (MnP type) with both faces ending in Si that, as cut, lies 0.87 Å above the next layer, of Ni, along [010]", "r²SCAN": 0.65, "PBEsol": 0.659, "RPBE": 0.629}, {"member": "the 0.77 nm (111) film of RhAl (CsCl type) with both faces ending in Al, along [10-1]", "r²SCAN": 0.576, "PBEsol": 0.578, "RPBE": 0.56, "PBEsol+SOC": 0.563}, {"member": "the 0.78 nm (001) film of MoSi2 (C11b) with both faces ending in Si that, as cut, lies 1.29 Å above the next layer, of Mo, along [010]", "note": "In r²SCAN, PBEsol, RPBE and PBEsol+SOC the conductance changes by over half within 0.1 eV of the chemical potential, so a small error in the levels would move it much.", "r²SCAN": 0.318, "PBEsol": 0.416, "RPBE": 0.34, "PBEsol+SOC": 0.377}, {"member": "the 0.78 nm (001) film of WSi2 (C11b) with both faces ending in Si that, as cut, lies 1.29 Å above the next layer, of W, along [010]", "r²SCAN": 0.436, "PBEsol": 0.706, "RPBE": 0.636, "PBEsol+SOC": 0.609}, {"member": "the 0.78 nm (10-10) film of Cu2Al3 (D513) with both faces ending in Al, along [1-210]", "r²SCAN": 0.899, "PBEsol": 0.93, "RPBE": 0.918}, {"member": "the 0.78 nm (10-10) film of TaSi2 (C40) with both faces ending in Si that, as cut, lies 0.66 Å above the next layer, of Si, along [1-210]", "r²SCAN": 0.259, "PBEsol": 0.291, "RPBE": 0.278, "PBEsol+SOC": 0.267}, {"member": "the 0.78 nm (10-11) film of NbSi2 (C40) with both faces ending in Si that, as cut, lies 0.67 Å above the next layer, of Si, along [1-210]", "note": "An atom moved by 1.4 Å from the ideal cut, so this has partly rebuilt itself, and may no longer have the named faces or the crystal's packing.", "r²SCAN": 0.164, "PBEsol": 0.179, "RPBE": 0.166, "PBEsol+SOC": 0.176}, {"member": "the 0.78 nm (10-11) film of TaSi2 (C40) with both faces ending in Si that, as cut, lies 0.67 Å above the next layer, of Si, along [1-210]", "r²SCAN": 0.205, "PBEsol": 0.186, "RPBE": 0.191, "PBEsol+SOC": 0.173}, {"member": "the 0.78 nm (100) film of Pt (fcc), along [011]", "PBEsol": 1.59, "r²SCAN": 1.48, "RPBE": 1.49, "PBEsol+SOC": 1.17}, {"member": "the 0.78 nm (101) film of Ta2Si (CuAl2 type) with both faces ending in Ta that, as cut, lies 0.34 Å above the next layer, of Si, along [1-1-1]", "r²SCAN": 0.391, "PBEsol": 0.457, "RPBE": 0.417, "PBEsol+SOC": 0.325}, {"member": "the 0.78 nm (110) film of Mo3Si (A15) with both faces ending in Si, along [001]", "r²SCAN": 0.527, "PBEsol": 0.55, "RPBE": 0.525, "PBEsol+SOC": 0.507}, {"member": "the 0.78 nm (110) film of TaN (rock salt), along [1-10]", "note": "In this crystal's thicker (110) films even the interior relaxes away from rock salt, by about 0.2 Å, to below the ideal crystal that is our reference. So the excess energy for each area keeps falling with thickness (in r²SCAN from 2.11 J/m² at 0.47 nm to 1.21 at 1.87 nm), and isn't a surface energy. Nor is the conductance over the bulk's only an effect of size. It has moments in r²SCAN, unlike the bulk in these runs. r²SCAN tends to overestimate a metal's moments, so they may be too large or spurious.", "r²SCAN": 0.618, "PBEsol": 0.775, "RPBE": 0.698}, {"member": "the 0.78 nm (111) film of IrAl (CsCl type) with both faces ending in Al, along [10-1]", "r²SCAN": 0.642, "PBEsol": 0.62, "RPBE": 0.593, "PBEsol+SOC": 0.54}, {"member": "the 0.78 nm (111) film of OsAl (CsCl type) with both faces ending in Al, along [10-1]", "r²SCAN": 0.768, "PBEsol": 0.797, "RPBE": 0.75, "PBEsol+SOC": 0.743}, {"member": "the 0.78 nm (111) film of RuAl (CsCl type) with both faces ending in Al, along [10-1]", "r²SCAN": 0.504, "PBEsol": 0.531, "RPBE": 0.515, "PBEsol+SOC": 0.526}, {"member": "the 0.79 nm (0001) film of Co (hcp), along [11-20]", "note": "A start with moments didn't settle or gave no result, so a lower magnetic state may be missed.", "PBEsol": 1.24, "r²SCAN": 1.04, "RPBE": 1.12}, {"member": "the 0.79 nm (001) film of Mo2N (fcc metal with ordered N in half of its octahedral holes), along [010]", "r²SCAN": 0.705, "PBEsol": 0.699, "RPBE": 0.683, "PBEsol+SOC": 0.692}, {"member": "the 0.79 nm (001) film of W2N (fcc metal with ordered N in half of its octahedral holes) with both faces ending in W that, as cut, lies 0.14 Å above the next layer, of N, along [010]", "r²SCAN": 0.781, "PBEsol": 0.788, "RPBE": 0.771, "PBEsol+SOC": 0.741}, {"member": "the 0.79 nm (10-10) film of NbSi2 (C40) with both faces ending in Si that, as cut, lies 0.66 Å above the next layer, of Si, along [1-210]", "r²SCAN": 0.24, "PBEsol": 0.235, "RPBE": 0.246, "PBEsol+SOC": 0.233}, {"member": "the 0.79 nm (100) film of PtAl2 (fluorite) with both faces ending in Al, along [011]", "r²SCAN": 0.73, "PBEsol": 0.768, "RPBE": 0.772, "PBEsol+SOC": 0.662}, {"member": "the 0.79 nm (101) film of Al3Ti (D022) with both faces ending in Al that, as cut, lies 0.87 Å above the next layer, of Al, along [010]", "r²SCAN": 0.413, "PBEsol": 0.41, "RPBE": 0.386}, {"member": "the 0.80 nm (0001) film of MoP (WC type) with both faces ending in Mo, along [11-20]", "note": "It has moments in r²SCAN, unlike the bulk in these runs. r²SCAN tends to overestimate a metal's moments, so they may be too large or spurious. The methods differ by over half on the largest moment, which is part of their spread.", "r²SCAN": 0.697, "PBEsol": 1.04, "RPBE": 0.98, "PBEsol+SOC": 1.01}, {"member": "the 0.80 nm (0001) film of MoP (WC type) with both faces ending in P, along [11-20]", "r²SCAN": 0.826, "PBEsol": 0.852, "RPBE": 0.817, "PBEsol+SOC": 0.814}, {"member": "the 0.80 nm (010) film of Ru2Si (space group Pnma), along [100]", "r²SCAN": 0.307, "PBEsol": 0.331, "RPBE": 0.318, "PBEsol+SOC": 0.315}, {"member": "the 0.80 nm (10-10) film of Pd2Al3 (D513) with both faces ending in Al, along [1-210]", "r²SCAN": 0.416, "PBEsol": 0.441, "RPBE": 0.456, "PBEsol+SOC": 0.437}, {"member": "the 0.80 nm (10-10) film of Pt2Al3 (space group P-3m1) with both faces ending in Al, along [1-210]", "r²SCAN": 0.251, "PBEsol": 0.261, "RPBE": 0.264, "PBEsol+SOC": 0.256}, {"member": "the 0.80 nm (100) film of Al (fcc), along [011]", "r²SCAN": 1.48, "PBEsol": 1.51, "RPBE": 1.49}, {"member": "the 0.80 nm (100) film of AuAl2 (fluorite) with both faces ending in Al, along [011]", "r²SCAN": 0.9, "PBEsol": 0.97, "RPBE": 0.964, "PBEsol+SOC": 0.732}, {"member": "the 0.80 nm (100) film of CuAl2 (θ phase) with both faces ending in Al that, as cut, lies 1.09 Å above the next layer, of Al, along [001]", "r²SCAN": 0.819, "PBEsol": 0.853, "RPBE": 0.836}, {"member": "the 0.80 nm (11-20) film of Ni2Al3 (D513), along [0001]", "r²SCAN": 0.632, "PBEsol": 0.642, "RPBE": 0.613}, {"member": "the 0.80 nm (110) film of CoAl (CsCl type), along [001]", "PBEsol": 0.923, "r²SCAN": 0.878, "RPBE": 0.878}, {"member": "the 0.80 nm (110) film of TiSi2 (C49) with both faces ending in Si that, as cut, lies 0.40 Å above the next layer, of Si, along [001]", "r²SCAN": 0.462, "PBEsol": 0.464, "RPBE": 0.472}, {"member": "the 0.80 nm (111) film of Co (fcc), along [10-1]", "note": "A start with moments didn't settle or gave no result, so a lower magnetic state may be missed.", "PBEsol": 1.28, "r²SCAN": 1.26, "RPBE": 1.16}, {"member": "the 0.80 nm (111) film of Ni (fcc), along [10-1]", "PBEsol": 1.58, "r²SCAN": 1.56, "RPBE": 1.48}], "agreement": {"margin": 0.03, "all methods": {"on_each_member's_sign": {"agree": 225, "disagree": 0, "too_close_to_tell": 1}, "on_each_pair's_order": {"agree": 21657, "disagree": 1382, "too_close_to_tell": 2386}}, "PBEsol against r²SCAN": {"on_each_member's_sign": {"agree": 225, "disagree": 0, "too_close_to_tell": 1}, "on_each_pair's_order": {"agree": 22287, "disagree": 1038, "too_close_to_tell": 2100}, "mean_difference": 0.0714, "mean_absolute_difference_as_percent_of_the_mean_size": 9.9, "mean_absolute_difference_in_changes_between_members_as_percent_of_their_mean_size": 21.9}, "RPBE against r²SCAN": {"on_each_member's_sign": {"agree": 225, "disagree": 0, "too_close_to_tell": 1}, "on_each_pair's_order": {"agree": 22606, "disagree": 719, "too_close_to_tell": 2100}, "mean_difference": 0.0261, "mean_absolute_difference_as_percent_of_the_mean_size": 6.6, "mean_absolute_difference_in_changes_between_members_as_percent_of_their_mean_size": 17.1}, "PBEsol+SOC against r²SCAN": {"on_each_member's_sign": {"agree": 144, "disagree": 0}, "on_each_pair's_order": {"agree": 8813, "disagree": 502, "too_close_to_tell": 981}, "mean_difference": 0.00653, "mean_absolute_difference_as_percent_of_the_mean_size": 10.4, "mean_absolute_difference_in_changes_between_members_as_percent_of_their_mean_size": 28.1}}}]}